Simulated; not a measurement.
{"series": "A film of HfO₂, 8 cation planes thick, at the polar bulk's lattice, between Mo(110) electrodes", "what_changes": "the film's phase, on a face of the fluorite's cube", "about": "These values are gathered from the members' own records, and the series may have further members that aren't given here. A pair of members is compared in the methods that have both. The methods disagree on it if two put it in opposite orders, each by more than any stated margin, and it's otherwise too close to tell if one is within that margin. Signs are counted likewise. A percentage is null where the mean size is within the margin. Agreement between methods doesn't show that they're right.", "quantities": [{"quantity": "the mean of the two faces' electron barriers, with HSE06's band edges, in eV", "methods_and_checks": ["Each is a shorted, periodic stack at 0 K, relaxed in r²SCAN+rVV10 in VASP from one domain, with interfaces that the learned potential PET-MAD proposed. The other methods are single points on that structure. The electrodes are strained onto the film, by amounts and in cells that can differ between members. An alloy is one ordered arrangement. A stack with an electrode of pure Fe, Co or Ni has collinear spin, and any other has no spin, even if it's magnetic. A barrier is the distance from the Fermi level to the film's band edge, extrapolated to its outermost cations along the straight line of the electrostatic potential at its middle's atoms, whose slope is the field. In a polar (001) fluorite that line is fitted with a tail from each face, which falls to 31% a plane, so its field is the one that the middle would have without the faces' distortions. The values with HSE06's edges are r²SCAN+rVV10's, moved by HSE06's shift of the edge in the film's bulk, so for one bulk their changes are r²SCAN+rVV10's own. These ideal interfaces miss our marks against measured ones, which are rough, oxidised and full of defects. Our 52 barriers with HSE06's edges are a mean of 0.6 eV (28%) off, counting three that we couldn't calculate as wholly wrong, and their changes between electrodes 0.47 eV (94%), with 71% of signs right. In GaN the Fermi level always came out too near the valence band, by up to 1.2 eV. In our own tests, HSE06 in the whole stack differed from its edges alone by a mean of 0.15 eV, and by up to 0.7 (25%). An electrode twice as thick moved two stacks' barriers by up to 0.07 eV (3%), and Quantum ESPRESSO matched VASP's PBEsol barriers to a mean of 0.01 eV (under 1%). Faces of nearly the same energy can have very different barriers, and the search can miss a lower one. Between HfO₂, Hf₀.₅Zr₀.₅O₂ and ZrO₂ on one electrode, beyond the usual shift between those films, 30% of the barriers differed by over 0.25 eV (14% of their mean), and the worst by 2.5 eV, which can reverse the change on switching. So such a difference may come from the face that was found, and not from the film or electrode."], "members": [{"member": "monoclinic (P2₁/c)", "HSE06's edges on r²SCAN+rVV10's line-up": 1.74}, {"member": "polar (Pca2₁)", "HSE06's edges on r²SCAN+rVV10's line-up": 2.58}, {"member": "tetragonal (P4₂/nmc)", "note": "The film is reconstructed at a face, which can move a barrier by several tenths of an eV.", "HSE06's edges on r²SCAN+rVV10's line-up": 1.84}]}, {"quantity": "the mean of the two faces' electron barriers, in eV", "methods_and_checks": ["Each is a shorted, periodic stack at 0 K, relaxed in r²SCAN+rVV10 in VASP from one domain, with interfaces that the learned potential PET-MAD proposed. The other methods are single points on that structure. The electrodes are strained onto the film, by amounts and in cells that can differ between members. An alloy is one ordered arrangement. A stack with an electrode of pure Fe, Co or Ni has collinear spin, and any other has no spin, even if it's magnetic. A barrier is the distance from the Fermi level to the film's band edge, extrapolated to its outermost cations along the straight line of the electrostatic potential at its middle's atoms, whose slope is the field. In a polar (001) fluorite that line is fitted with a tail from each face, which falls to 31% a plane, so its field is the one that the middle would have without the faces' distortions. These ideal interfaces miss our marks against measured ones, which are rough, oxidised and full of defects. Our 52 barriers with HSE06's edges are a mean of 0.6 eV (28%) off, counting three that we couldn't calculate as wholly wrong, and their changes between electrodes 0.47 eV (94%), with 71% of signs right. In GaN the Fermi level always came out too near the valence band, by up to 1.2 eV. In our own tests, HSE06 in the whole stack differed from its edges alone by a mean of 0.15 eV, and by up to 0.7 (25%). An electrode twice as thick moved two stacks' barriers by up to 0.07 eV (3%), and Quantum ESPRESSO matched VASP's PBEsol barriers to a mean of 0.01 eV (under 1%). Faces of nearly the same energy can have very different barriers, and the search can miss a lower one. Between HfO₂, Hf₀.₅Zr₀.₅O₂ and ZrO₂ on one electrode, beyond the usual shift between those films, 30% of the barriers differed by over 0.25 eV (14% of their mean), and the worst by 2.5 eV, which can reverse the change on switching. So such a difference may come from the face that was found, and not from the film or electrode."], "members": [{"member": "monoclinic (P2₁/c)", "r²SCAN+rVV10": 1.34, "PBEsol": 1.08, "LDA": 1.0, "RPBE": 1.2, "TASK": 1.75}, {"member": "polar (Pca2₁)", "r²SCAN+rVV10": 2.15, "PBEsol": 1.87, "LDA": 1.79, "RPBE": 2.0, "TASK": 2.63}, {"member": "tetragonal (P4₂/nmc)", "note": "The film is reconstructed at a face, which can move a barrier by several tenths of an eV.", "r²SCAN+rVV10": 1.46, "PBEsol": 1.18, "LDA": 1.11, "RPBE": 1.36, "TASK": 1.85}], "agreement": {"margin": 0.05, "all methods": {"on_each_member's_sign": {"agree": 3, "disagree": 0}, "on_each_pair's_order": {"agree": 3, "disagree": 0}}, "PBEsol against r²SCAN+rVV10": {"on_each_member's_sign": {"agree": 3, "disagree": 0}, "on_each_pair's_order": {"agree": 3, "disagree": 0}, "mean_difference": -0.273, "mean_absolute_difference_as_percent_of_the_mean_size": 16.6, "mean_absolute_difference_in_changes_between_members_as_percent_of_their_mean_size": 2.5}, "LDA against r²SCAN+rVV10": {"on_each_member's_sign": {"agree": 3, "disagree": 0}, "on_each_pair's_order": {"agree": 3, "disagree": 0}, "mean_difference": -0.35, "mean_absolute_difference_as_percent_of_the_mean_size": 21.2, "mean_absolute_difference_in_changes_between_members_as_percent_of_their_mean_size": 2.5}, "RPBE against r²SCAN+rVV10": {"on_each_member's_sign": {"agree": 3, "disagree": 0}, "on_each_pair's_order": {"agree": 3, "disagree": 0}, "mean_difference": -0.13, "mean_absolute_difference_as_percent_of_the_mean_size": 7.9, "mean_absolute_difference_in_changes_between_members_as_percent_of_their_mean_size": 6.2}, "TASK against r²SCAN+rVV10": {"on_each_member's_sign": {"agree": 3, "disagree": 0}, "on_each_pair's_order": {"agree": 3, "disagree": 0}, "mean_difference": 0.427, "mean_absolute_difference_as_percent_of_the_mean_size": 25.9, "mean_absolute_difference_in_changes_between_members_as_percent_of_their_mean_size": 11.1}}}, {"quantity": "the energy over the polar capacitor's, in meV per formula unit", "methods_and_checks": ["Each is a shorted, periodic stack at 0 K, relaxed in r²SCAN+rVV10 in VASP from one domain, with interfaces that the learned potential PET-MAD proposed. The other methods are single points on that structure. The electrodes are strained onto the film, by amounts and in cells that can differ between members. An alloy is one ordered arrangement. A stack with an electrode of pure Fe, Co or Ni has collinear spin, and any other has no spin, even if it's magnetic. These energies have no measured values to be checked against. Faces of nearly the same energy can have very different barriers, and the search can miss a lower one. Between HfO₂, Hf₀.₅Zr₀.₅O₂ and ZrO₂ on one electrode, beyond the usual shift between those films, 30% of the barriers differed by over 0.25 eV (14% of their mean), and the worst by 2.5 eV, which can reverse the change on switching. So such a difference may come from the face that was found, and not from the film or electrode."], "members": [{"member": "monoclinic (P2₁/c)", "r²SCAN+rVV10": -14.43, "PBEsol": -25.6, "LDA": -14.13, "RPBE": -69.8}, {"member": "tetragonal (P4₂/nmc)", "note": "The film is reconstructed at a face, which can move a barrier by several tenths of an eV.", "r²SCAN+rVV10": 75.86, "PBEsol": 67.66, "LDA": 58.2, "RPBE": 85.56}], "agreement": {"margin": 3.0, "all methods": {"on_each_member's_sign": {"agree": 2, "disagree": 0}, "on_each_pair's_order": {"agree": 1, "disagree": 0}}, "PBEsol against r²SCAN+rVV10": {"on_each_member's_sign": {"agree": 2, "disagree": 0}, "on_each_pair's_order": {"agree": 1, "disagree": 0}, "mean_difference": -9.69, "mean_absolute_difference_as_percent_of_the_mean_size": 21.5, "mean_absolute_difference_in_changes_between_members_as_percent_of_their_mean_size": 3.3}, "LDA against r²SCAN+rVV10": {"on_each_member's_sign": {"agree": 2, "disagree": 0}, "on_each_pair's_order": {"agree": 1, "disagree": 0}, "mean_difference": -8.68, "mean_absolute_difference_as_percent_of_the_mean_size": 19.9, "mean_absolute_difference_in_changes_between_members_as_percent_of_their_mean_size": 19.9}, "RPBE against r²SCAN+rVV10": {"on_each_member's_sign": {"agree": 2, "disagree": 0}, "on_each_pair's_order": {"agree": 1, "disagree": 0}, "mean_difference": -22.8, "mean_absolute_difference_as_percent_of_the_mean_size": 72.1, "mean_absolute_difference_in_changes_between_members_as_percent_of_their_mean_size": 72.1}}}]}